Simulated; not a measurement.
{"series": "Wet etching by H₃PO₄ with H₃O⁺, with 3 further water molecules: Si–OSiH₃, with OSiH₃ or CH₃ on the centre", "what_changes": "the number of CH₃ groups on the centre", "about": "These values are gathered from the members' own records, and the series may have further members that aren't given here. A pair of members is compared in the methods that have both. The methods disagree on it if two put it in opposite orders, each by more than any stated margin, and it's otherwise too close to tell if one is within that margin. Signs are counted likewise. A percentage is null where the mean size is within the margin. Agreement between methods doesn't show that they're right.", "quantities": [{"quantity": "the free-energy barrier at 25 °C, in kJ/mol, as the largest rise from the separate reactants, their complex or an intermediate", "methods_and_checks": ["Each cluster is a free molecule, whose name gives the bond that breaks after a dash, or as atoms 1 and 2 of its SMILES, and one step's rate isn't a film's etch rate. The functionals' values are def2-TZVPD single points by PySCF 2.15.1, in SMD water unless another continuum is named, on B3LYP-D4's structures, which a learned potential proposed, and with B3LYP-D4's vibrations. Any CCSD(T) is Psi4 1.11's DLPNO, with MP2's correction to the basis limit and ωB97M-V's solvation. The separate reactants are the cluster alone, and the etchant with its waters, each at 1 mol/L but for water, which is pure. Every method's barrier is along the path whose top is the lowest found by ωB97M-V, though it may start from a minimum beside that path, and every method's highest free energy is on that same path, which needn't be the lowest by the other methods. These calculations missed their check against measurements. ωB97M-V's barriers are 13 kJ/mol (17%) off on average for molecules in water, and order 49 of 53 clearly different pairs rightly, but its differences are about as far off as the measured ones are large. Against films' etch rates it's 27 kJ/mol (30%) off for Si, Ge and their compounds, and 44 (54%) too low for metals' oxides. It orders only 24 of 35 clear pairs of films rightly, and wrongly makes nitride faster than silica in dilute HF, and Ge slower than Si in H₂O₂.", "The etchant's parts start together, and the cost of bringing them together from a dilute bath is left out."], "members": [{"member": "Si(OSiH₃)₃–OSiH₃", "note": "Associative. Its zero leaves out the coming together of H₃PO₄ and H₃O⁺ from a dilute bath, whose free energy is +10 kJ/mol by ωB97M-V at 1 mol/L, from three waters round each.", "ωB97M-V": 86.8, "PBE0-D3(BJ)": 87.0, "r²SCAN-D4": 91.3, "LC-ωPBE-D3(BJ)": 84.3, "ωB97M-V in C-PCM": 102.9}, {"member": "Si(OSiH₃)₂(CH₃)–OSiH₃", "note": "Direct. Its zero leaves out the coming together of H₃PO₄ and H₃O⁺ from a dilute bath, whose free energy is +10 kJ/mol by ωB97M-V at 1 mol/L, from three waters round each.", "ωB97M-V": 84.7, "PBE0-D3(BJ)": 83.9, "r²SCAN-D4": 84.7, "LC-ωPBE-D3(BJ)": 81.8, "ωB97M-V in C-PCM": 100.8}, {"member": "Si(OSiH₃)(CH₃)₂–OSiH₃", "note": "Associative. Its zero leaves out the coming together of H₃PO₄ and H₃O⁺ from a dilute bath, whose free energy is +10 kJ/mol by ωB97M-V at 1 mol/L, from three waters round each.", "ωB97M-V": 86.6, "PBE0-D3(BJ)": 89.2, "r²SCAN-D4": 90.7, "LC-ωPBE-D3(BJ)": 87.9, "ωB97M-V in C-PCM": 101.1}, {"member": "Si(CH₃)₃–OSiH₃", "note": "Direct. Its zero leaves out the coming together of H₃PO₄ and H₃O⁺ from a dilute bath, whose free energy is +10 kJ/mol by ωB97M-V at 1 mol/L, from three waters round each.", "ωB97M-V": 98.1, "PBE0-D3(BJ)": 101.5, "r²SCAN-D4": 104.5, "LC-ωPBE-D3(BJ)": 102.7, "ωB97M-V in C-PCM": 108.6}], "agreement": {"margin": 4.0, "all methods": {"on_each_member's_sign": {"agree": 4, "disagree": 0}, "on_each_pair's_order": {"agree": 3, "disagree": 0, "too_close_to_tell": 3}}, "PBE0-D3(BJ) against ωB97M-V": {"on_each_member's_sign": {"agree": 4, "disagree": 0}, "on_each_pair's_order": {"agree": 3, "disagree": 0, "too_close_to_tell": 3}, "mean_difference": 1.35, "mean_absolute_difference_as_percent_of_the_mean_size": 2.0, "mean_absolute_difference_in_changes_between_members_as_percent_of_their_mean_size": 37.1}, "r²SCAN-D4 against ωB97M-V": {"on_each_member's_sign": {"agree": 4, "disagree": 0}, "on_each_pair's_order": {"agree": 3, "disagree": 0, "too_close_to_tell": 3}, "mean_difference": 3.75, "mean_absolute_difference_as_percent_of_the_mean_size": 4.2, "mean_absolute_difference_in_changes_between_members_as_percent_of_their_mean_size": 48.5}, "LC-ωPBE-D3(BJ) against ωB97M-V": {"on_each_member's_sign": {"agree": 4, "disagree": 0}, "on_each_pair's_order": {"agree": 3, "disagree": 0, "too_close_to_tell": 3}, "mean_difference": 0.125, "mean_absolute_difference_as_percent_of_the_mean_size": 3.2, "mean_absolute_difference_in_changes_between_members_as_percent_of_their_mean_size": 65.1}, "ωB97M-V in C-PCM against ωB97M-V": {"on_each_member's_sign": {"agree": 4, "disagree": 0}, "on_each_pair's_order": {"agree": 3, "disagree": 0, "too_close_to_tell": 3}, "mean_difference": 14.3, "mean_absolute_difference_as_percent_of_the_mean_size": 16.1, "mean_absolute_difference_in_changes_between_members_as_percent_of_their_mean_size": 45.5}}}, {"quantity": "the path's highest free energy above the separate reactants at 25 °C, in kJ/mol", "methods_and_checks": ["Each cluster is a free molecule, whose name gives the bond that breaks after a dash, or as atoms 1 and 2 of its SMILES, and one step's rate isn't a film's etch rate. The functionals' values are def2-TZVPD single points by PySCF 2.15.1, in SMD water unless another continuum is named, on B3LYP-D4's structures, which a learned potential proposed, and with B3LYP-D4's vibrations. Any CCSD(T) is Psi4 1.11's DLPNO, with MP2's correction to the basis limit and ωB97M-V's solvation. The separate reactants are the cluster alone, and the etchant with its waters, each at 1 mol/L but for water, which is pure. Every method's barrier is along the path whose top is the lowest found by ωB97M-V, though it may start from a minimum beside that path, and every method's highest free energy is on that same path, which needn't be the lowest by the other methods. These calculations missed their check against measurements. ωB97M-V's barriers are 13 kJ/mol (17%) off on average for molecules in water, and order 49 of 53 clearly different pairs rightly, but its differences are about as far off as the measured ones are large. Against films' etch rates it's 27 kJ/mol (30%) off for Si, Ge and their compounds, and 44 (54%) too low for metals' oxides. It orders only 24 of 35 clear pairs of films rightly, and wrongly makes nitride faster than silica in dilute HF, and Ge slower than Si in H₂O₂.", "The etchant's parts start together, and the cost of bringing them together from a dilute bath is left out."], "members": [{"member": "Si(OSiH₃)₃–OSiH₃", "ωB97M-V": 86.8, "PBE0-D3(BJ)": 87.0, "r²SCAN-D4": 91.3, "LC-ωPBE-D3(BJ)": 84.3, "ωB97M-V in C-PCM": 102.9}, {"member": "Si(OSiH₃)₂(CH₃)–OSiH₃", "ωB97M-V": 84.7, "PBE0-D3(BJ)": 83.9, "r²SCAN-D4": 84.7, "LC-ωPBE-D3(BJ)": 81.8, "ωB97M-V in C-PCM": 100.8}, {"member": "Si(OSiH₃)(CH₃)₂–OSiH₃", "ωB97M-V": 86.6, "PBE0-D3(BJ)": 89.2, "r²SCAN-D4": 90.7, "LC-ωPBE-D3(BJ)": 87.9, "ωB97M-V in C-PCM": 101.1}, {"member": "Si(CH₃)₃–OSiH₃", "ωB97M-V": 98.1, "PBE0-D3(BJ)": 101.5, "r²SCAN-D4": 104.5, "LC-ωPBE-D3(BJ)": 102.7, "ωB97M-V in C-PCM": 108.6}], "agreement": {"margin": 4.0, "all methods": {"on_each_member's_sign": {"agree": 4, "disagree": 0}, "on_each_pair's_order": {"agree": 3, "disagree": 0, "too_close_to_tell": 3}}, "PBE0-D3(BJ) against ωB97M-V": {"on_each_member's_sign": {"agree": 4, "disagree": 0}, "on_each_pair's_order": {"agree": 3, "disagree": 0, "too_close_to_tell": 3}, "mean_difference": 1.35, "mean_absolute_difference_as_percent_of_the_mean_size": 2.0, "mean_absolute_difference_in_changes_between_members_as_percent_of_their_mean_size": 37.1}, "r²SCAN-D4 against ωB97M-V": {"on_each_member's_sign": {"agree": 4, "disagree": 0}, "on_each_pair's_order": {"agree": 3, "disagree": 0, "too_close_to_tell": 3}, "mean_difference": 3.75, "mean_absolute_difference_as_percent_of_the_mean_size": 4.2, "mean_absolute_difference_in_changes_between_members_as_percent_of_their_mean_size": 48.5}, "LC-ωPBE-D3(BJ) against ωB97M-V": {"on_each_member's_sign": {"agree": 4, "disagree": 0}, "on_each_pair's_order": {"agree": 3, "disagree": 0, "too_close_to_tell": 3}, "mean_difference": 0.125, "mean_absolute_difference_as_percent_of_the_mean_size": 3.2, "mean_absolute_difference_in_changes_between_members_as_percent_of_their_mean_size": 65.1}, "ωB97M-V in C-PCM against ωB97M-V": {"on_each_member's_sign": {"agree": 4, "disagree": 0}, "on_each_pair's_order": {"agree": 3, "disagree": 0, "too_close_to_tell": 3}, "mean_difference": 14.3, "mean_absolute_difference_as_percent_of_the_mean_size": 16.1, "mean_absolute_difference_in_changes_between_members_as_percent_of_their_mean_size": 45.5}}}]}